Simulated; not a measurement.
{"formula": "ScSi4B18C", "space_group": "C2/m", "property": "Bader charges", "method": {"name": "r²SCAN, with Bader's analysis of the density", "program": "our DFT code", "known_error": "In our tests on over 100 crystals, our DFT code's and VASP's mean charges of an element differed by 0.01 e in the median, and by about 0.3 e at most, in perchlorates, where our DFT code's match a calculation with all the electrons."}, "notes": ["Sites are numbered by element in the order of the structure's list, and are given only where an element's atoms differ by 0.05 e or more.", "A Bader charge is not an oxidation state: in a salt it's usually smaller, and in an alloy it also counts how the atoms share the space.", "Our own script averages the atoms' charges, and gives any maximum of the density on a bond between two like atoms of a non-metal or metalloid to those atoms.", "The remaining notes are on the crystal's structure and ground state.", "In an intermetallic compound, boride, carbide or silicide of a transition metal, the gap in r²SCAN can be too wide as well as too narrow."], "values": {"mean_charges_e": {"Sc": 1.77, "Si": 1.08, "B": -0.25, "C": -1.62}, "charges_of_unlike_sites_e": {"Si1": -0.58, "Si2": 1.39, "Si3": 1.76, "B1": -0.73, "B2": 0.72, "B3": -0.7, "B4": -0.11, "B5": -0.62, "B6": 0.69, "B7": -0.69, "B8": -0.12, "B9": 0.1, "B10": -0.79}, "mean_basin_volumes_Å3": {"Sc": 10.6, "Si": 12.9, "B": 8.6, "C": 12.4}}, "structure": {"cell": {"a": 12.193, "b": 9.961, "c": 7.83, "beta": 104.95}, "sites": [["Sc", "4e", 0.25, 0.25, 0], ["Si", "4i", 0.0715, 0, 0.9273], ["Si", "4i", 0.2357, 0, 0.1572], ["Si", "8j", 0.0403, 0.1932, 0.7575], ["B", "4i", 0.376, 0, 0.0627], ["B", "4i", 0.4881, 0, 0.7694], ["B", "8j", 0.035, 0.356, 0.9135], ["B", "8j", 0.1101, 0.41, 0.1265], ["B", "8j", 0.118, 0.2045, 0.393], ["B", "8j", 0.142, 0.3705, 0.4881], ["B", "8j", 0.1574, 0.2192, 0.6246], ["B", "8j", 0.1972, 0.3235, 0.3007], ["B", "8j", 0.2117, 0.0851, 0.5219], ["B", "8j", 0.2386, 0.1537, 0.325], ["C", "4i", 0.4482, 0, 0.5509]], "relaxed_in": "r²SCAN", "starting_structure": "a guess, made by putting other elements into another crystal's structure, and relaxing or resizing it with learned potentials"}, "ground_state": {"method": "r²SCAN", "program": "our DFT code", "energy_above_hull_meV_per_atom": 0, "magnetic_order": "none"}, "run_times": {"this_property": ["Our DFT code, r²SCAN single point with Bader charges (48 atoms, 105 k-points): 30 s on 16 vCPUs (AMD EPYC)."]}}